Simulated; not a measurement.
{"series": "Light impurities in NbO-type WN, at W vacancies", "what_changes": "the guest", "about": "These values are gathered from the members' own records, and the series may have further members that aren't given here. A pair of members is compared in the methods that have both. The methods disagree on it if two put it in opposite orders, each by more than any stated margin, and it's otherwise too close to tell if one is within that margin. Signs are counted likewise. A percentage is null where the mean size is within the margin. Agreement between methods doesn't show that they're right.", "quantities": [{"quantity": "the static solution energy from the guest's element, with the removed atom going to its own pure element, in eV", "methods_and_checks": ["Calculated in VASP, in an ideal crystal, at r²SCAN's structures, which began from learned potentials' searches. The other methods are single points. We found no sound measurement for this sort of guest and host, so these values are unchecked."], "members": [{"member": "H", "note": "The guest's element is taken as H₂ gas. That vacancy isn't a plain one: with the guest a host atom leaves its site.", "r²SCAN": 3.4, "r²SCAN+rVV10": 3.59, "PBEsol": 3.84, "RPBE": 3.33}, {"member": "He", "note": "The guest's element is taken as He gas.", "r²SCAN": 5.34, "r²SCAN+rVV10": 5.47, "PBEsol": 5.74, "RPBE": 5.15}, {"member": "B", "note": "The guest's element is taken as α-rhombohedral B.", "r²SCAN": 2.9, "r²SCAN+rVV10": 3.07, "PBEsol": 3.35, "RPBE": 2.74}, {"member": "C", "note": "The guest's element is taken as diamond, which is not its standard state.", "r²SCAN": 3.19, "r²SCAN+rVV10": 3.36, "PBEsol": 3.74, "RPBE": 2.94}, {"member": "O", "note": "The guest's element is taken as O₂ gas. This crystal has empty places, and in the lowest interstitial at least one of its atoms has left its own site, which may take a high barrier. By the quicker settings, the guest in the undisturbed crystal lies about 1.5 eV higher, and would have a higher solution energy, a stronger binding to vacancies and perhaps a lower barrier, by up to that much. That vacancy isn't a plain one: with the guest a host atom leaves its site. Its own record lists a doubt.", "r²SCAN": -0.42, "r²SCAN+rVV10": -0.37, "PBEsol": 0.11, "RPBE": -0.02}, {"member": "F", "note": "The guest's element is taken as F₂ gas. This crystal has empty places, and in the lowest interstitial at least one of its atoms has left its own site, which may take a high barrier. By the quicker settings, the guest in the undisturbed crystal lies about 2.6 eV higher, and would have a higher solution energy, a stronger binding to vacancies and perhaps a lower barrier, by up to that much. That vacancy isn't a plain one: with the guest a host atom leaves its site. Its own record lists a doubt.", "r²SCAN": -0.45, "r²SCAN+rVV10": -0.35, "PBEsol": 0.34, "RPBE": 0.02}, {"member": "S", "note": "The guest's element is taken as S₂ gas, which is not its standard state. This crystal has empty places, and in the lowest interstitial at least one of its atoms has left its own site, which may take a high barrier. By the quicker settings, the guest in the undisturbed crystal lies about 0.4 eV higher, and would have a higher solution energy, a stronger binding to vacancies and perhaps a lower barrier, by up to that much. That vacancy isn't a plain one: with the guest a host atom leaves its site. Its own record lists a doubt.", "r²SCAN": 2.72, "r²SCAN+rVV10": 2.65, "PBEsol": 2.89, "RPBE": 2.94}, {"member": "Cl", "note": "The guest's element is taken as Cl₂ gas. This crystal has empty places, and in the lowest interstitial at least one of its atoms has left its own site, which may take a high barrier. The values assume that such an atom stays near, though it may go off altogether and leave the guest with a vacancy. By the quicker settings, the guest in the undisturbed crystal lies about 5.0 eV higher, and would have a higher solution energy, a stronger binding to vacancies and perhaps a lower barrier, by up to that much. That vacancy isn't a plain one: with the guest a host atom leaves its site. Its own record lists a doubt.", "r²SCAN": 3.04, "r²SCAN+rVV10": 3.0, "PBEsol": 3.43, "RPBE": 3.42}, {"member": "Ar", "note": "The guest's element is taken as Ar gas. This crystal has empty places, and in the lowest interstitial at least one of its atoms has left its own site, which may take a high barrier. By the quicker settings, the guest in the undisturbed crystal lies about 2.8 eV higher, and would have a higher solution energy, a stronger binding to vacancies and perhaps a lower barrier, by up to that much. That vacancy isn't a plain one: with the guest a host atom leaves its site. Its own record lists a doubt.", "r²SCAN": 7.46, "r²SCAN+rVV10": 7.44, "PBEsol": 7.73, "RPBE": 7.79}, {"member": "Br", "note": "The guest's element is taken as Br₂ gas, which is not its standard state. This crystal has empty places, and in the lowest interstitial at least one of its atoms has left its own site, which may take a high barrier. The values assume that such an atom stays near, though it may go off altogether and leave the guest with a vacancy. By the quicker settings, the guest in the undisturbed crystal lies about 4.9 eV higher, and would have a higher solution energy, a stronger binding to vacancies and perhaps a lower barrier, by up to that much. That vacancy isn't a plain one: with the guest a host atom leaves its site. Its own record lists a doubt.", "r²SCAN": 4.72, "r²SCAN+rVV10": 4.64, "PBEsol": 4.92, "RPBE": 5.01}, {"member": "I", "note": "The guest's element is taken as I₂ gas, which is not its standard state. This crystal has empty places, and in the lowest interstitial at least one of its atoms has left its own site, which may take a high barrier. The values assume that such an atom stays near, though it may go off altogether and leave the guest with a vacancy. By the quicker settings, the guest in the undisturbed crystal lies about 3.4 eV higher, and would have a higher solution energy, a stronger binding to vacancies and perhaps a lower barrier, by up to that much. That vacancy isn't a plain one: with the guest a host atom leaves its site. Its own record lists a doubt.", "r²SCAN": 7.53, "r²SCAN+rVV10": 7.38, "PBEsol": 7.32, "RPBE": 7.54}], "agreement": {"margin": 0.03, "all methods": {"on_each_member's_sign": {"agree": 9, "disagree": 2}, "on_each_pair's_order": {"agree": 48, "disagree": 5, "too_close_to_tell": 2}}, "r²SCAN+rVV10 against r²SCAN": {"on_each_member's_sign": {"agree": 11, "disagree": 0}, "on_each_pair's_order": {"agree": 52, "disagree": 2, "too_close_to_tell": 1}, "mean_difference": 0.0409, "mean_absolute_difference_as_percent_of_the_mean_size": 2.8, "mean_absolute_difference_in_changes_between_members_as_percent_of_their_mean_size": 4.7}, "PBEsol against r²SCAN": {"on_each_member's_sign": {"agree": 9, "disagree": 2}, "on_each_pair's_order": {"agree": 53, "disagree": 1, "too_close_to_tell": 1}, "mean_difference": 0.362, "mean_absolute_difference_as_percent_of_the_mean_size": 10.7, "mean_absolute_difference_in_changes_between_members_as_percent_of_their_mean_size": 9.5}, "RPBE against r²SCAN": {"on_each_member's_sign": {"agree": 9, "disagree": 0, "too_close_to_tell": 2}, "on_each_pair's_order": {"agree": 49, "disagree": 4, "too_close_to_tell": 2}, "mean_difference": 0.13, "mean_absolute_difference_as_percent_of_the_mean_size": 6.7, "mean_absolute_difference_in_changes_between_members_as_percent_of_their_mean_size": 10.4}}}, {"quantity": "the static binding energy of an interstitial guest to the vacancy, positive where they attract, in eV", "methods_and_checks": ["Calculated in VASP, in an ideal crystal, at r²SCAN's structures, which began from learned potentials' searches. The other methods are single points. We found no sound measurement for this sort of guest and host, so these values are unchecked."], "members": [{"member": "H", "note": "That vacancy isn't a plain one: with the guest a host atom leaves its site.", "r²SCAN": 0.81, "r²SCAN+rVV10": 0.75, "PBEsol": 0.55, "RPBE": 0.63}, {"member": "He", "r²SCAN": 0.26, "r²SCAN+rVV10": 0.23, "PBEsol": 0.18, "RPBE": 0.31}, {"member": "B", "r²SCAN": 0.9, "r²SCAN+rVV10": 0.91, "PBEsol": 0.97, "RPBE": 0.78}, {"member": "C", "r²SCAN": 1.07, "r²SCAN+rVV10": 1.06, "PBEsol": 0.99, "RPBE": 1.04}, {"member": "O", "note": "This crystal has empty places, and in the lowest interstitial at least one of its atoms has left its own site, which may take a high barrier. By the quicker settings, the guest in the undisturbed crystal lies about 1.5 eV higher, and would have a higher solution energy, a stronger binding to vacancies and perhaps a lower barrier, by up to that much. That vacancy isn't a plain one: with the guest a host atom leaves its site. Its own record lists a doubt.", "r²SCAN": 2.36, "r²SCAN+rVV10": 2.37, "PBEsol": 2.51, "RPBE": 2.43}, {"member": "F", "note": "This crystal has empty places, and in the lowest interstitial at least one of its atoms has left its own site, which may take a high barrier. By the quicker settings, the guest in the undisturbed crystal lies about 2.6 eV higher, and would have a higher solution energy, a stronger binding to vacancies and perhaps a lower barrier, by up to that much. That vacancy isn't a plain one: with the guest a host atom leaves its site. Its own record lists a doubt.", "r²SCAN": 3.34, "r²SCAN+rVV10": 3.36, "PBEsol": 3.48, "RPBE": 3.36}, {"member": "S", "note": "This crystal has empty places, and in the lowest interstitial at least one of its atoms has left its own site, which may take a high barrier. By the quicker settings, the guest in the undisturbed crystal lies about 0.4 eV higher, and would have a higher solution energy, a stronger binding to vacancies and perhaps a lower barrier, by up to that much. That vacancy isn't a plain one: with the guest a host atom leaves its site. Its own record lists a doubt.", "r²SCAN": 3.57, "r²SCAN+rVV10": 3.64, "PBEsol": 3.68, "RPBE": 3.43}, {"member": "Cl", "note": "This crystal has empty places, and in the lowest interstitial at least one of its atoms has left its own site, which may take a high barrier. The values assume that such an atom stays near, though it may go off altogether and leave the guest with a vacancy. By the quicker settings, the guest in the undisturbed crystal lies about 5.0 eV higher, and would have a higher solution energy, a stronger binding to vacancies and perhaps a lower barrier, by up to that much. That vacancy isn't a plain one: with the guest a host atom leaves its site. Its own record lists a doubt.", "r²SCAN": 4.04, "r²SCAN+rVV10": 4.1, "PBEsol": 4.09, "RPBE": 3.9}, {"member": "Ar", "note": "This crystal has empty places, and in the lowest interstitial at least one of its atoms has left its own site, which may take a high barrier. By the quicker settings, the guest in the undisturbed crystal lies about 2.8 eV higher, and would have a higher solution energy, a stronger binding to vacancies and perhaps a lower barrier, by up to that much. That vacancy isn't a plain one: with the guest a host atom leaves its site. Its own record lists a doubt.", "r²SCAN": 5.79, "r²SCAN+rVV10": 5.85, "PBEsol": 5.7, "RPBE": 5.56}, {"member": "Br", "note": "This crystal has empty places, and in the lowest interstitial at least one of its atoms has left its own site, which may take a high barrier. The values assume that such an atom stays near, though it may go off altogether and leave the guest with a vacancy. By the quicker settings, the guest in the undisturbed crystal lies about 4.9 eV higher, and would have a higher solution energy, a stronger binding to vacancies and perhaps a lower barrier, by up to that much. That vacancy isn't a plain one: with the guest a host atom leaves its site. Its own record lists a doubt.", "r²SCAN": 4.55, "r²SCAN+rVV10": 4.6, "PBEsol": 4.37, "RPBE": 4.18}, {"member": "I", "note": "This crystal has empty places, and in the lowest interstitial at least one of its atoms has left its own site, which may take a high barrier. The values assume that such an atom stays near, though it may go off altogether and leave the guest with a vacancy. By the quicker settings, the guest in the undisturbed crystal lies about 3.4 eV higher, and would have a higher solution energy, a stronger binding to vacancies and perhaps a lower barrier, by up to that much. That vacancy isn't a plain one: with the guest a host atom leaves its site. Its own record lists a doubt.", "r²SCAN": 4.52, "r²SCAN+rVV10": 4.6, "PBEsol": 4.43, "RPBE": 4.21}], "agreement": {"margin": 0.03, "all methods": {"on_each_member's_sign": {"agree": 11, "disagree": 0}, "on_each_pair's_order": {"agree": 53, "disagree": 0, "too_close_to_tell": 2}}, "r²SCAN+rVV10 against r²SCAN": {"on_each_member's_sign": {"agree": 11, "disagree": 0}, "on_each_pair's_order": {"agree": 54, "disagree": 0, "too_close_to_tell": 1}, "mean_difference": 0.0236, "mean_absolute_difference_as_percent_of_the_mean_size": 1.5, "mean_absolute_difference_in_changes_between_members_as_percent_of_their_mean_size": 2.4}, "PBEsol against r²SCAN": {"on_each_member's_sign": {"agree": 11, "disagree": 0}, "on_each_pair's_order": {"agree": 53, "disagree": 0, "too_close_to_tell": 2}, "mean_difference": -0.0236, "mean_absolute_difference_as_percent_of_the_mean_size": 4.2, "mean_absolute_difference_in_changes_between_members_as_percent_of_their_mean_size": 7.2}, "RPBE against r²SCAN": {"on_each_member's_sign": {"agree": 11, "disagree": 0}, "on_each_pair's_order": {"agree": 54, "disagree": 0, "too_close_to_tell": 1}, "mean_difference": -0.125, "mean_absolute_difference_as_percent_of_the_mean_size": 5.3, "mean_absolute_difference_in_changes_between_members_as_percent_of_their_mean_size": 7.8}}}]}